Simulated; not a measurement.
{"material": "I4₁/a AgTcO₄(112) on P2/c InNbO₄(010)", "family": "junctions of semiconductors and insulators", "design": {"substrate": "InNbO4", "film": "AgTcO4", "fit": 1}, "method": "One abrupt interface between two stoichiometric slabs in vacuum, at 0 K, with the film strained to the substrate. Indices are on the axes of each space group's standard setting. Each crystal was relaxed beforehand in r²SCAN+rVV10 in VASP. The learned potential PET-MAD ranked its faces and endings, and with D3 chose the arrangement, and but for magnetic metals and some other magnets set the film's thinning and inner displacements and each slab's far face, which DFT holds as they are. r²SCAN+rVV10 in our DFT code (PAW, 480 eV, dipole correction) relaxed up to 6 Å on each side of the interface, and the same atoms of each slab alone, for up to three pairs of endings. The values are those of the pair with the highest work of separation less the cost of its two cuts, which is the potential's less what the bare slabs gain in DFT. Band edges are those of the unstrained bulk crystals in HSE06, plus any spin–orbit shift from r²SCAN in VASP, lined up by the atoms' potentials in each slab's middle, and followed to the interface along any field there.", "check_against_measurements": {"summary": "The valence offsets were compared with published measurements on 103 pairs, whatever face was measured, and the conduction offsets on 40, many of them derived from measured gaps. They were 0.91 and 0.93 eV off (root mean square). Half of the valence offsets were within 0.38 eV, but 19 missed by over 1 eV, and the worst by 3.9 eV. Sorted afterwards, those with a face that is said to be made neutral by a partly filled plane, or with a warning of a field, did no better than predicting no change, and those with a gap of over 6 eV were about 1.2 eV off. The work and the dipole are unchecked. About a fifth of the library was added after this comparison: most of its magnets, ordered alloys and semimetals, every crystal of over 24 atoms, and those with Pr, Nd or a noble gas.", "properties": {"valence offset": {"bar": "missed, with a mean error in a change of 0.92 eV, against a bar of 0.35 and 1.76 for predicting no change", "least_change_taken_as_resolved": "0.95 eV"}, "conduction offset": {"bar": "missed, with a mean error in a change of 0.70 eV, against a bar of 0.35 and 1.42 for predicting no change", "least_change_taken_as_resolved": "0.95 eV"}}}, "known_limit": "Our DFT code often warns that a k-mesh, which is shifted off Γ, lacks the crystal's symmetry. For 107 bulk crystals with that warning, the HSE06 gaps were within 0.1 eV of VASP's. Its effect on the slabs is untested.", "warnings": ["Nothing tests how far the two crystals would react in time, or whether this interface could be grown. Other faces, endings or oxygen contents can give very different values."], "caution": "Some of these results are doubtful; see the notes after them.", "substrate": {"formula": "InNbO4", "space_group": "P2/c", "lattice_lengths_A": [4.849, 5.783, 5.146], "face": "(010)", "cells_in_the_ending": 1, "outer_planes_before_relaxing": "O₂, In at 0.4 Å, Nb at 1.2 Å, O₂ at 1.6 Å", "on_the_relaxed_bare_face": "each element's outermost atom lies at a depth of 0.0 Å for O, 0.6 Å for In and 1.1 Å for Nb", "hse06_gap_eV": 4.87, "r2scan_rvv10_gap_without_spin_orbit_coupling_eV": 3.82, "spin_orbit_coupling_included": true, "bare_ionisation_energy_eV": 8.0, "bare_electron_affinity_eV": 3.13}, "film": {"formula": "AgTcO4", "space_group": "I4_1/a", "lattice_lengths_A": [5.227, 5.227, 11.446], "face": "(112)", "cells_in_the_ending": 1, "outer_planes_before_relaxing": "O, O₂ at 1.0 Å, Ag₂Tc₂O at 1.6 Å, O at 1.9 Å (the cut goes through a plane of O₂, and leaves it partly filled, with O)", "on_the_relaxed_bare_face": "each element's outermost atom lies at a depth of 0.0 Å for O, 1.6 Å for Tc and 1.9 Å for Ag", "note": "The lattice lengths are the unstrained crystal's, and the bare levels the strained film's.", "hse06_gap_eV": 2.52, "r2scan_rvv10_gap_without_spin_orbit_coupling_eV": 1.58, "spin_orbit_coupling_included": true, "bare_ionisation_energy_eV": 7.96, "bare_electron_affinity_eV": 5.45}, "fit": "1 cell of AgTcO₄(112) on 2 of InNbO₄(010), with [11-1] along [101], in 49.9 Å² and 192 atoms; the film is strained by +4.0% and −4.7% in the plane and +0.6% along its normal", "values": {"valence_offset_eV": 0.31, "conduction_offset_eV": -2.04, "work_of_separation_J_per_m2": 0.68, "shortest_distance_across_A": 2.2, "interface_dipole_eV": 0.27, "alignment": "straddling (type I), with the lower conduction edge in AgTcO₄ and the higher valence edge in AgTcO₄"}, "standard_errors": {}, "definitions": {"valence_offset_eV": "The film's valence edge less the substrate's.", "conduction_offset_eV": "The film's conduction edge less the substrate's.", "work_of_separation_J_per_m2": "The energy to part the interface into two relaxed slabs, with the film still strained.", "shortest_distance_across_A": "The shortest distance between an atom of the substrate and one of the film.", "interface_dipole_eV": "How far joining raises the film's levels against the substrate's, from where a common vacuum level puts them."}, "search": ["the learned potential PET-MAD, with D3's dispersion, relaxed 32 placings, and has a work of separation of 0.69 J/m² for this one", "InNbO₄ ends, before relaxing and in one cell of its face, in O₂, In at 0.4 Å, Nb at 1.2 Å, O₂ at 1.6 Å", "AgTcO₄ ends, before relaxing and in one cell of its face, in O, O₂ at 1.0 Å, Ag₂Tc₂O at 1.6 Å, O at 1.9 Å (the cut goes through a plane of O₂, and leaves it partly filled, with O)"], "other_endings": [], "bonding": "shortest distance across 2.20 Å (O–In, the film's atom first); contacts within 1.17 times their covalent radii and 0.7 Å of both atoms' shortest: O–In 2.0 per nm² at 2.20 Å, Ag–O 4.0 per nm² at 2.36–2.47 Å", "structure": {"cell_A": [[-4.757, 5.145, 0.0], [-4.941, -5.145, 0.0], [0.0, 0.0, 61.44]], "symbols": "O O In Nb O O O O Nb In O O O O In Nb O O O O Nb In O O O O In Nb O O O O Nb In O O O O In Nb O O O O Nb In O O O O In Nb O O O O Nb In O O O O In Nb O O O O Nb In O O O O In Nb O O O O Nb In O O O O In Nb O O O O Nb In O O O O O O Ag Ag Tc Tc O O O O O O O O Ag Ag Tc Tc O O O O O O O O Ag Ag Tc Tc O O O O O O O O Ag Ag Tc Tc O O O O O O O O Ag Ag Tc Tc O O O O O O O O Ag Ag Tc Tc O O O O O O O O Ag Ag Tc Tc O O O O O O O O Ag Ag Tc Tc O O O O", "substrate_atoms": 96, "positions_from_the_learned_potential_A": [[-3.55, 2.28, 6.64], [-1.26, 0.3, 6.64], [-4.88, -1.28, 7.22], [-2.41, 1.29, 7.73], [-8.34, -0.25, 8.29], [-6.26, -2.32, 8.29], [-1.36, 0.29, 9.43], [-3.44, 2.29, 9.43], [-7.3, -1.28, 9.92], [-4.92, -3.86, 10.67], [-6.05, -2.07, 11.08], [-8.54, -0.5, 11.08], [-3.64, 2.07, 12.42], [-1.16, 0.51, 12.42], [-4.87, -1.29, 12.79], [-2.4, 1.29, 13.6], [-8.32, -0.31, 14.04], [-6.27, -2.26, 14.04], [-1.37, 0.31, 15.22], [-3.43, 2.26, 15.22], [-7.3, -1.29, 15.66], [-4.92, -3.86, 16.47], [-6.05, -2.07, 16.84], [-8.54, -0.51, 16.84], [-3.64, 2.07, 18.2], [-1.16, 0.51, 18.2], [-4.87, -1.29, 18.57], [-2.4, 1.29, 19.38], [-8.32, -0.31, 19.83], [-6.27, -2.26, 19.83], [-1.37, 0.31, 21.0], [-3.43, 2.26, 21.0], [-7.3, -1.29, 21.45], [-4.92, -3.86, 22.25], [-6.05, -2.07, 22.62], [-8.54, -0.51, 22.62], [-3.66, 2.05, 23.97], [-1.16, 0.49, 23.95], [-4.87, -1.27, 24.35], [-2.4, 1.27, 25.12], [-8.33, -0.29, 25.62], [-6.27, -2.28, 25.56], [-1.31, 0.26, 26.7], [-3.43, 2.28, 26.74], [-7.23, -1.33, 27.25], [-4.87, -3.98, 27.92], [-6.09, -2.31, 28.3], [-8.43, -0.47, 28.45], [-3.64, -2.86, 6.64], [-6.11, 0.3, 6.64], [-4.78, 3.87, 7.22], [-7.26, 1.29, 7.73], [-3.49, -0.25, 8.29], [-6.17, 2.83, 8.29], [-6.21, 0.29, 9.43], [-3.53, -2.86, 9.43], [-2.45, -1.28, 9.92], [-4.83, 1.29, 10.67], [-5.96, 3.07, 11.08], [-3.69, -0.5, 11.08], [-3.74, -3.08, 12.42], [-6.01, 0.51, 12.42], [-4.78, 3.86, 12.79], [-7.25, 1.29, 13.6], [-3.48, -0.31, 14.04], [-6.18, 2.89, 14.04], [-6.22, 0.31, 15.22], [-3.52, -2.89, 15.22], [-2.45, -1.29, 15.66], [-4.83, 1.29, 16.47], [-5.96, 3.08, 16.84], [-3.69, -0.51, 16.84], [-3.74, -3.08, 18.2], [-6.01, 0.51, 18.2], [-4.78, 3.86, 18.57], [-7.25, 1.29, 19.38], [-3.48, -0.31, 19.83], [-6.18, 2.89, 19.83], [-6.22, 0.31, 21.0], [-3.52, -2.89, 21.0], [-2.45, -1.29, 21.45], [-4.83, 1.29, 22.25], [-5.96, 3.08, 22.62], [-3.69, -0.51, 22.62], [-3.75, -3.08, 23.99], [-6.02, 0.5, 23.96], [-4.77, 3.86, 24.37], [-7.25, 1.28, 25.14], [-3.48, -0.31, 25.62], [-6.17, 2.86, 25.6], [-6.17, 0.24, 26.71], [-3.47, -2.89, 26.86], [-2.4, -1.28, 27.29], [-4.82, 1.27, 27.85], [-5.91, 3.04, 28.38], [-3.43, -0.23, 28.45], [-2.75, -0.53, 54.8], [-5.02, 2.5, 53.97], [-2.31, 2.11, 53.6], [-8.27, -0.43, 53.42], [-5.14, -3.54, 52.86], [-6.29, 0.69, 52.89], [-2.78, -0.86, 53.16], [-3.66, 3.05, 53.09], [-3.07, -2.57, 52.96], [-4.08, 0.02, 52.41], [-1.28, -0.41, 52.42], [-6.26, -1.55, 51.5], [-3.99, 2.82, 51.41], [-4.23, -3.76, 50.64], [-6.25, 1.04, 50.44], [-2.54, -1.54, 50.1], [-3.98, 0.65, 49.9], [-5.16, 4.52, 49.9], [-6.49, -1.89, 49.83], [-7.58, 1.93, 49.8], [-1.84, 1.56, 49.64], [-7.81, -1.01, 49.15], [-5.05, -1.41, 49.01], [-5.17, 2.49, 48.35], [-7.84, 1.64, 48.13], [-3.19, 0.39, 47.5], [-0.44, -0.03, 47.32], [-6.41, -2.58, 46.91], [-7.86, -0.43, 46.69], [-4.25, -1.65, 46.67], [-5.42, 2.19, 46.68], [-1.76, 0.88, 46.68], [-5.7, 0.5, 46.45], [-1.98, -2.05, 46.03], [-3.98, 2.68, 45.86], [-4.29, -3.72, 45.23], [-2.01, 0.58, 45.0], [-7.06, -0.67, 44.38], [-4.31, -1.09, 44.2], [-5.34, 1.5, 43.79], [-2.03, -1.49, 43.57], [-3.18, 2.44, 43.54], [-4.53, -4.02, 43.55], [-5.63, -0.18, 43.56], [-4.63, 4.59, 43.32], [-5.85, -3.11, 42.91], [-7.85, 1.62, 42.74], [-3.22, 0.37, 42.11], [-5.88, -0.48, 41.88], [-5.99, 3.41, 41.26], [-3.24, 3.0, 41.08], [-9.21, 0.44, 40.66], [-5.9, -2.55, 40.44], [-7.05, 1.38, 40.42], [-3.46, 0.07, 40.43], [-4.56, 3.91, 40.43], [-3.74, -1.61, 40.2], [-4.78, 0.98, 39.78], [-2.02, 0.57, 39.61], [-7.09, -0.69, 38.98], [-4.81, 3.61, 38.76], [-5.11, -2.79, 38.13], [-7.11, 1.94, 37.95], [-3.39, -0.61, 37.54], [-4.83, 1.54, 37.32], [-1.22, 0.32, 37.3], [-7.33, -0.99, 37.31], [-3.67, -2.3, 37.31], [-2.67, 2.47, 37.08], [-8.65, -0.08, 36.66], [-5.89, -0.49, 36.49], [-6.02, 3.4, 35.86], [-3.92, -2.6, 35.64], [-4.02, 1.31, 34.91], [-1.27, 0.88, 34.88], [-7.19, -1.7, 34.29], [-8.65, 0.44, 34.15], [-5.04, -0.81, 34.27], [-6.23, 3.13, 34.17], [-2.55, 1.75, 34.12], [-6.57, 1.45, 33.89], [-2.79, -1.12, 33.53], [-4.8, 3.65, 33.37], [-5.05, -3.02, 32.68], [-2.7, 1.37, 32.44], [-7.9, 0.45, 31.62], [-5.07, 0.01, 32.06], [-6.03, 2.56, 31.29], [-2.87, -0.46, 30.85], [-4.25, 3.75, 30.44], [-5.47, -2.91, 31.02], [-6.29, 0.86, 31.18], [-0.87, 0.69, 30.23], [-6.78, -1.82, 30.88], [-4.07, -2.32, 30.22], [-6.02, 0.51, 29.51]], "relaxed_positions_A": [[-3.55, 2.28, 6.64], [-1.26, 0.3, 6.64], [-4.88, -1.28, 7.22], [-2.41, 1.29, 7.73], [-8.34, -0.25, 8.29], [-6.26, -2.32, 8.29], [-1.36, 0.29, 9.43], [-3.44, 2.29, 9.43], [-7.3, -1.28, 9.92], [-4.92, -3.86, 10.67], [-6.05, -2.07, 11.08], [-8.54, -0.5, 11.08], [-3.64, 2.07, 12.42], [-1.16, 0.51, 12.42], [-4.87, -1.29, 12.79], [-2.4, 1.29, 13.6], [-8.32, -0.31, 14.04], [-6.27, -2.26, 14.04], [-1.37, 0.31, 15.22], [-3.43, 2.26, 15.22], [-7.3, -1.29, 15.66], [-4.92, -3.86, 16.47], [-6.05, -2.07, 16.84], [-8.54, -0.51, 16.84], [-3.64, 2.07, 18.2], [-1.16, 0.51, 18.2], [-4.87, -1.29, 18.57], [-2.4, 1.29, 19.38], [-8.32, -0.31, 19.83], [-6.27, -2.26, 19.83], [-1.37, 0.31, 21.0], [-3.43, 2.26, 21.0], [-7.3, -1.29, 21.45], [-4.92, -3.86, 22.25], [-6.05, -2.07, 22.62], [-8.54, -0.51, 22.62], [-3.65, 2.06, 23.97], [-1.17, 0.48, 23.94], [-4.87, -1.27, 24.35], [-2.4, 1.26, 25.12], [-8.34, -0.3, 25.63], [-6.27, -2.29, 25.57], [-1.31, 0.25, 26.69], [-3.43, 2.28, 26.73], [-7.23, -1.34, 27.26], [-4.88, -3.99, 27.92], [-6.09, -2.33, 28.32], [-8.43, -0.47, 28.45], [-3.64, -2.86, 6.64], [-6.11, 0.3, 6.64], [-4.78, 3.87, 7.22], [-7.26, 1.29, 7.73], [-3.49, -0.25, 8.29], [-6.17, 2.83, 8.29], [-6.21, 0.29, 9.43], [-3.53, -2.86, 9.43], [-2.45, -1.28, 9.92], [-4.83, 1.29, 10.67], [-5.96, 3.07, 11.08], [-3.69, -0.5, 11.08], [-3.74, -3.08, 12.42], [-6.01, 0.51, 12.42], [-4.78, 3.86, 12.79], [-7.25, 1.29, 13.6], [-3.48, -0.31, 14.04], [-6.18, 2.89, 14.04], [-6.22, 0.31, 15.22], [-3.52, -2.89, 15.22], [-2.45, -1.29, 15.66], [-4.83, 1.29, 16.47], [-5.96, 3.08, 16.84], [-3.69, -0.51, 16.84], [-3.74, -3.08, 18.2], [-6.01, 0.51, 18.2], [-4.78, 3.86, 18.57], [-7.25, 1.29, 19.38], [-3.48, -0.31, 19.83], [-6.18, 2.89, 19.83], [-6.22, 0.31, 21.0], [-3.52, -2.89, 21.0], [-2.45, -1.29, 21.45], [-4.83, 1.29, 22.25], [-5.96, 3.08, 22.62], [-3.69, -0.51, 22.62], [-3.75, -3.08, 23.99], [-6.03, 0.5, 23.96], [-4.77, 3.85, 24.37], [-7.26, 1.28, 25.14], [-3.49, -0.31, 25.63], [-6.17, 2.85, 25.61], [-6.17, 0.23, 26.71], [-3.49, -2.89, 26.86], [-2.41, -1.28, 27.29], [-4.83, 1.27, 27.85], [-5.91, 3.04, 28.38], [-3.43, -0.22, 28.46], [-2.74, -0.54, 54.8], [-5.01, 2.48, 53.96], [-2.3, 2.1, 53.59], [-8.26, -0.45, 53.42], [-5.12, -3.56, 52.85], [-6.28, 0.67, 52.88], [-2.77, -0.88, 53.16], [-3.65, 3.03, 53.09], [-3.06, -2.59, 52.96], [-4.06, -0.0, 52.41], [-1.27, -0.43, 52.41], [-6.24, -1.57, 51.49], [-3.98, 2.8, 51.4], [-4.22, -3.78, 50.63], [-6.24, 1.02, 50.44], [-2.53, -1.56, 50.1], [-3.96, 0.63, 49.89], [-5.14, 4.51, 49.9], [-6.48, -1.91, 49.83], [-7.57, 1.91, 49.8], [-1.83, 1.54, 49.64], [-7.79, -1.02, 49.14], [-5.04, -1.43, 49.01], [-5.16, 2.47, 48.35], [-7.82, 1.62, 48.12], [-3.18, 0.37, 47.5], [-0.43, -0.05, 47.32], [-6.4, -2.6, 46.9], [-7.85, -0.45, 46.69], [-4.24, -1.67, 46.66], [-5.4, 2.17, 46.67], [-1.75, 0.86, 46.68], [-5.68, 0.48, 46.44], [-1.97, -2.07, 46.03], [-3.97, 2.67, 45.85], [-4.27, -3.74, 45.23], [-2.0, 0.56, 45.0], [-7.05, -0.69, 44.37], [-4.3, -1.11, 44.2], [-5.33, 1.49, 43.78], [-2.02, -1.51, 43.56], [-3.17, 2.42, 43.54], [-4.52, -4.03, 43.55], [-5.62, -0.2, 43.55], [-4.61, 4.57, 43.32], [-5.84, -3.13, 42.9], [-7.84, 1.61, 42.73], [-3.2, 0.35, 42.1], [-5.87, -0.5, 41.88], [-5.98, 3.4, 41.25], [-3.23, 2.98, 41.07], [-9.2, 0.43, 40.66], [-5.89, -2.56, 40.44], [-7.04, 1.36, 40.41], [-3.45, 0.05, 40.43], [-4.55, 3.89, 40.43], [-3.73, -1.63, 40.2], [-4.77, 0.96, 39.78], [-2.01, 0.55, 39.61], [-7.07, -0.71, 38.98], [-4.8, 3.59, 38.75], [-5.09, -2.81, 38.13], [-7.1, 1.92, 37.95], [-3.37, -0.63, 37.53], [-4.82, 1.52, 37.32], [-1.21, 0.3, 37.29], [-7.32, -1.01, 37.3], [-3.66, -2.32, 37.31], [-2.66, 2.45, 37.07], [-8.64, -0.1, 36.66], [-5.88, -0.51, 36.48], [-6.0, 3.38, 35.86], [-3.91, -2.61, 35.63], [-4.02, 1.31, 34.92], [-1.26, 0.88, 34.89], [-7.2, -1.7, 34.3], [-8.65, 0.46, 34.14], [-5.03, -0.81, 34.26], [-6.22, 3.12, 34.16], [-2.55, 1.75, 34.12], [-6.55, 1.45, 33.86], [-2.79, -1.12, 33.54], [-4.8, 3.67, 33.36], [-5.06, -3.01, 32.7], [-2.68, 1.35, 32.45], [-7.9, 0.46, 31.63], [-5.06, 0.01, 32.06], [-6.04, 2.57, 31.29], [-2.86, -0.43, 30.85], [-4.22, 3.75, 30.49], [-5.47, -2.89, 31.03], [-6.29, 0.86, 31.19], [-0.84, 0.7, 30.24], [-6.8, -1.83, 30.89], [-4.08, -2.27, 30.24], [-6.01, 0.49, 29.53]], "largest_force_eV_per_A": 0.03}, "notes_on_the_results": {"warnings": ["AgTcO₄'s bare levels, and so the dipole, are those of its partly filled plane, and may be far from a real surface's. So may the line-up, where the crystals hardly bond."]}, "run_times": ["structure search with the learned potential PET-MAD and D3 (192 atoms): 480 s on 16 vCPUs (AMD EPYC).", "r²SCAN+rVV10 potentials and edges of a bulk crystal in our DFT code, 2 runs (12 atoms): 7 s each on 16 vCPUs (AMD EPYC).", "HSE06 band edges of a bulk crystal in our DFT code, 2 runs (12 atoms): 10 to 22 s each on 16 vCPUs (AMD EPYC, Intel Xeon).", "r²SCAN+rVV10 relaxation of a slab in our DFT code, 3 runs (96 to 192 atoms): 68 to 447 s each on 16 vCPUs (Intel Xeon).", "r²SCAN+rVV10 single point of a slab in our DFT code, 3 runs (96 to 192 atoms): 103 to 1,171 s each on 16 vCPUs (Intel Xeon)."]}